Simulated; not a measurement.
{"material": "I4₁/a BaAu₂O₄(100) on Pmn2₁ Cu₂HgSiS₄(110)", "family": "junctions of semiconductors and insulators", "design": {"substrate": "Cu2HgSiS4", "film": "BaAu2O4", "fit": 1}, "method": "One abrupt interface between two stoichiometric slabs in vacuum, at 0 K, with the film strained to the substrate. Indices are on the axes of each space group's standard setting. Each crystal was relaxed beforehand in r²SCAN+rVV10 in VASP. The learned potential PET-MAD ranked its faces and endings, and with D3 chose the arrangement, and but for magnetic metals and some other magnets set the film's thinning and inner displacements and each slab's far face, which DFT holds as they are. r²SCAN+rVV10 in our DFT code (PAW, 480 eV, dipole correction) relaxed up to 6 Å on each side of the interface, and the same atoms of each slab alone, for up to three pairs of endings. The values are those of the pair with the highest work of separation less the cost of its two cuts, which is the potential's less what the bare slabs gain in DFT. Band edges are those of the unstrained bulk crystals in HSE06, plus any spin–orbit shift from r²SCAN in VASP, lined up by the atoms' potentials in each slab's middle, and followed to the interface along any field there.", "check_against_measurements": {"summary": "The valence offsets were compared with published measurements on 103 pairs, whatever face was measured, and the conduction offsets on 40, many of them derived from measured gaps. They were 0.91 and 0.93 eV off (root mean square). Half of the valence offsets were within 0.38 eV, but 19 missed by over 1 eV, and the worst by 3.9 eV. Sorted afterwards, those with a face that is said to be made neutral by a partly filled plane, or with a warning of a field, did no better than predicting no change, and those with a gap of over 6 eV were about 1.2 eV off. The work and the dipole are unchecked. About a fifth of the library was added after this comparison: most of its magnets, ordered alloys and semimetals, every crystal of over 24 atoms, and those with Pr, Nd or a noble gas.", "properties": {"valence offset": {"bar": "missed, with a mean error in a change of 0.92 eV, against a bar of 0.35 and 1.76 for predicting no change", "least_change_taken_as_resolved": "0.95 eV"}, "conduction offset": {"bar": "missed, with a mean error in a change of 0.70 eV, against a bar of 0.35 and 1.42 for predicting no change", "least_change_taken_as_resolved": "0.95 eV"}}}, "known_limit": "Our DFT code often warns that a k-mesh, which is shifted off Γ, lacks the crystal's symmetry. For 107 bulk crystals with that warning, the HSE06 gaps were within 0.1 eV of VASP's. Its effect on the slabs is untested.", "warnings": ["Nothing tests how far the two crystals would react in time, or whether this interface could be grown. Other faces, endings or oxygen contents can give very different values."], "caution": "Some of these results are doubtful; see the notes after them.", "substrate": {"formula": "Cu2HgSiS4", "space_group": "Pmn2_1", "lattice_lengths_A": [7.58, 6.42, 6.249], "face": "(110)", "cells_in_the_ending": 1, "outer_planes_before_relaxing": "HgS, CuS at 0.4 Å, CuS at 1.2 Å, SiS at 1.7 Å", "on_the_relaxed_bare_face": "each element's outermost atom lies at a depth of 0.0 Å for S, 0.5 Å for Hg, 1.0 Å for Cu and 1.6 Å for Si", "hse06_gap_eV": 1.64, "r2scan_rvv10_gap_without_spin_orbit_coupling_eV": 0.74, "spin_orbit_coupling_included": true, "bare_ionisation_energy_eV": 5.7, "bare_electron_affinity_eV": 4.06}, "film": {"formula": "BaAu2O4", "space_group": "I4_1/a", "lattice_lengths_A": [6.426, 6.426, 10.284], "face": "(100)", "cells_in_the_ending": 1, "outer_planes_before_relaxing": "O, AuO₂ at 0.7 Å, O at 1.3 Å, Ba₂Au₂ at 2.3 Å (the cut goes through a plane of O₂, and leaves it partly filled, with O)", "on_the_relaxed_bare_face": "each element's outermost atom lies at a depth of 0.0 Å for O, 0.1 Å for Au and 1.4 Å for Ba", "note": "The lattice lengths are the unstrained crystal's, and the bare levels the strained film's.", "hse06_gap_eV": 3.01, "r2scan_rvv10_gap_without_spin_orbit_coupling_eV": 1.83, "spin_orbit_coupling_included": true, "bare_ionisation_energy_eV": 7.53, "bare_electron_affinity_eV": 4.52}, "fit": "1 cell of BaAu₂O₄(100) on 1 of Cu₂HgSiS₄(110), with [010] along [001], in 62.1 Å² and 164 atoms; the film is strained by −2.8% and −3.4% in the plane and +4.4% along its normal", "values": {"valence_offset_eV": -0.8, "conduction_offset_eV": 0.57, "work_of_separation_J_per_m2": 1.55, "shortest_distance_across_A": 1.63, "interface_dipole_eV": 1.03, "alignment": "straddling (type I), with the lower conduction edge in Cu₂HgSiS₄ and the higher valence edge in Cu₂HgSiS₄"}, "standard_errors": {}, "definitions": {"valence_offset_eV": "The film's valence edge less the substrate's.", "conduction_offset_eV": "The film's conduction edge less the substrate's.", "work_of_separation_J_per_m2": "The energy to part the interface into two relaxed slabs, with the film still strained.", "shortest_distance_across_A": "The shortest distance between an atom of the substrate and one of the film.", "interface_dipole_eV": "How far joining raises the film's levels against the substrate's, from where a common vacuum level puts them."}, "search": ["the learned potential PET-MAD, with D3's dispersion, relaxed 96 placings of 3 pairs of endings, and has a work of separation of 1.64 J/m² for this one", "Cu₂HgSiS₄ ends, before relaxing and in one cell of its face, in HgS, CuS at 0.4 Å, CuS at 1.2 Å, SiS at 1.7 Å", "BaAu₂O₄ ends, before relaxing and in one cell of its face, in O, AuO₂ at 0.7 Å, O at 1.3 Å, Ba₂Au₂ at 2.3 Å (the cut goes through a plane of O₂, and leaves it partly filled, with O)"], "other_endings": ["in the same DFT with BaAu₂O₄ ending in AuO₂, O₂ at 0.8 Å, Ba₂Au₂ at 1.7 Å, O₂ at 2.7 Å (the cut goes through a plane of Au₂O₄, and leaves it partly filled, with AuO₂), which ranks 0.07 J/m² behind: valence offset −1.20 eV, conduction offset +0.17 eV, dipole +0.12 eV and work of separation 1.42 J/m², with a bare ionisation energy of 7.02 eV for BaAu₂O₄ and O–S nearest across (its joined cell's furthest atom, of Hg, moved 1.23 Å; less sure, for a field in a slab, next to no gap in the joined cell, states deep in a bare slab's gap, a rearranged joined cell and a rearranged bare slab)", "in the same DFT with BaAu₂O₄ ending in AuO₂, O₂ at 0.8 Å, Ba₂Au₂ at 1.7 Å, O₂ at 2.7 Å (the cut goes through a plane of Au₂O₄, and leaves it partly filled, with AuO₂), which ranks 0.25 J/m² behind: valence offset −0.85 eV, conduction offset +0.52 eV, dipole +0.54 eV and work of separation 1.22 J/m², with a bare ionisation energy of 7.08 eV for BaAu₂O₄ and O–Cu nearest across (its joined cell's furthest atom, of Hg, moved 1.28 Å; less sure, for a field in a slab, next to no gap in the joined cell, states deep in a bare slab's gap, a rearranged joined cell and the start of a reaction or of mixing)"], "bonding": "shortest distance across 1.63 Å (O–Si, the film's atom first); contacts within 1.17 times their covalent radii and 0.7 Å of both atoms' shortest: O–Si 1.6 per nm² at 1.63 Å, O–Cu 3.2 per nm² at 1.85–1.97 Å, Au–S 1.6 per nm² at 2.40 Å, Au–Hg 1.6 per nm² at 2.56 Å", "structure": {"cell_A": [[6.249, 0.0, 0.0], [0.0, 9.933, 0.0], [0.0, 0.0, 57.6]], "symbols": "Hg S Cu S Cu S Si S S Si S Cu S Cu S Hg Hg S Cu S Cu S Si S S Si S Cu S Cu S Hg Hg S Cu S Cu S Si S S Si S Cu S Cu S Hg Hg S Cu S Cu S Si S S Si S Cu S Cu S Hg Hg S Cu S Cu S Si S S Si S Cu S Cu S Hg O O Au O O Ba Ba Au Au O O O O Au Au O O O O Ba Ba Au Au O O O O Au Au O O O O Ba Ba Au Au O O O O Au Au O O O O Ba Ba Au Au O O O O Au Au O O O O Ba Ba Au Au O O O O Au Au O O O O Ba Ba Au Au O O Au O O", "substrate_atoms": 80, "positions_from_the_learned_potential_A": [[0.29, 6.78, 7.18], [2.65, 6.35, 6.66], [3.24, 8.27, 7.66], [5.32, 8.93, 7.16], [0.27, 3.07, 8.46], [2.36, 3.08, 7.78], [3.09, 4.98, 8.26], [5.25, 4.91, 8.36], [2.05, 9.69, 8.86], [6.17, 9.51, 9.03], [5.31, 1.48, 9.4], [3.02, 1.75, 9.47], [2.29, 5.67, 10.15], [0.01, 5.9, 10.17], [5.7, 8.1, 10.59], [3.15, 8.06, 10.61], [0.06, 2.35, 11.62], [2.58, 2.3, 11.63], [3.13, 4.49, 11.93], [5.4, 4.72, 12.0], [0.01, 8.82, 12.68], [2.28, 8.92, 12.89], [3.1, 0.94, 13.2], [5.23, 0.81, 13.35], [2.11, 5.47, 13.72], [6.22, 5.34, 13.87], [5.4, 7.29, 14.18], [3.13, 7.4, 14.4], [2.28, 1.57, 15.08], [0.01, 1.8, 15.14], [5.7, 4.0, 15.46], [3.17, 3.95, 15.51], [0.04, 8.12, 16.46], [2.58, 8.07, 16.51], [3.13, 0.34, 16.83], [5.4, 0.57, 16.9], [0.01, 4.67, 17.58], [2.28, 4.77, 17.79], [3.1, 6.73, 18.1], [5.23, 6.6, 18.25], [2.11, 1.32, 18.62], [6.22, 1.19, 18.77], [5.4, 3.14, 19.08], [3.13, 3.25, 19.29], [2.28, 7.35, 19.97], [0.01, 7.58, 20.04], [5.7, 9.78, 20.36], [3.17, 9.74, 20.41], [0.04, 3.97, 21.36], [2.58, 3.92, 21.41], [3.13, 6.12, 21.73], [5.4, 6.35, 21.79], [0.01, 0.52, 22.47], [2.28, 0.63, 22.69], [3.1, 2.58, 23.0], [5.23, 2.45, 23.15], [2.11, 7.11, 23.52], [6.22, 6.98, 23.67], [5.4, 8.93, 23.98], [3.13, 9.03, 24.19], [2.28, 3.2, 24.87], [0.01, 3.43, 24.94], [5.73, 5.65, 25.27], [3.16, 5.71, 25.49], [0.33, 0.04, 26.11], [2.66, 9.51, 26.26], [3.04, 1.75, 26.48], [5.31, 2.07, 26.71], [0.03, 6.39, 27.46], [2.25, 6.21, 27.83], [3.31, 7.72, 29.0], [5.1, 8.26, 27.99], [2.04, 2.67, 28.32], [6.19, 2.8, 28.57], [5.31, 4.68, 28.54], [3.09, 4.46, 29.02], [2.0, 9.37, 29.18], [0.27, 8.18, 29.68], [5.74, 1.66, 30.36], [2.56, 1.25, 30.76], [3.43, 2.31, 50.93], [3.53, 9.37, 50.94], [2.13, 0.88, 50.85], [0.84, 2.32, 50.77], [0.65, 9.47, 50.66], [2.09, 4.06, 49.53], [5.2, 1.4, 49.51], [0.61, 7.95, 49.45], [3.78, 8.17, 49.43], [0.55, 6.11, 48.62], [3.65, 9.61, 48.04], [6.16, 3.64, 47.81], [2.83, 2.15, 47.73], [5.14, 5.35, 47.82], [1.9, 0.41, 47.56], [4.07, 7.03, 47.79], [0.98, 8.58, 47.51], [3.45, 4.6, 47.03], [0.18, 1.15, 46.93], [5.04, 9.05, 45.93], [1.94, 6.53, 46.08], [3.49, 2.89, 46.01], [0.33, 2.9, 46.01], [3.57, 1.16, 45.02], [0.45, 4.62, 45.01], [2.82, 8.6, 44.4], [5.95, 7.11, 44.39], [1.86, 0.41, 44.32], [4.99, 5.37, 44.31], [0.91, 2.15, 44.23], [4.03, 3.63, 44.23], [0.16, 9.58, 43.61], [3.29, 6.13, 43.61], [1.87, 4.13, 42.64], [4.99, 1.65, 42.64], [0.31, 7.86, 42.64], [3.43, 7.86, 42.64], [0.44, 6.13, 41.67], [3.57, 9.59, 41.66], [5.95, 3.64, 41.04], [2.82, 2.15, 41.04], [4.99, 5.37, 40.96], [1.86, 0.41, 40.96], [4.03, 7.11, 40.88], [0.91, 8.6, 40.88], [3.29, 4.62, 40.26], [0.16, 1.17, 40.26], [4.99, 9.1, 39.28], [1.86, 6.62, 39.28], [3.43, 2.89, 39.28], [0.3, 2.89, 39.28], [3.57, 1.16, 38.31], [0.45, 4.62, 38.3], [2.82, 8.6, 37.69], [5.95, 7.11, 37.69], [1.86, 0.41, 37.61], [4.99, 5.37, 37.61], [0.91, 2.15, 37.52], [4.03, 3.63, 37.52], [0.16, 9.58, 36.91], [3.29, 6.13, 36.9], [1.83, 4.08, 35.99], [4.92, 1.62, 35.88], [0.28, 7.85, 35.92], [3.37, 7.86, 35.92], [0.46, 6.11, 34.99], [3.4, 9.58, 34.9], [5.99, 3.61, 34.29], [2.71, 2.05, 34.18], [4.99, 5.35, 34.33], [1.7, 0.36, 34.12], [4.02, 7.1, 34.2], [0.74, 8.56, 34.1], [3.25, 4.59, 33.87], [6.2, 1.06, 33.4], [4.76, 9.06, 32.58], [1.77, 6.36, 32.62], [3.04, 3.08, 32.49], [6.08, 2.81, 32.43], [0.02, 4.59, 31.62], [6.1, 7.31, 31.26], [4.79, 5.8, 31.14], [3.29, 4.44, 30.99], [3.45, 7.24, 30.55]], "relaxed_positions_A": [[0.29, 6.78, 7.18], [2.65, 6.35, 6.66], [3.24, 8.27, 7.66], [5.32, 8.93, 7.16], [0.27, 3.07, 8.46], [2.36, 3.08, 7.78], [3.09, 4.98, 8.26], [5.25, 4.91, 8.36], [2.05, 9.69, 8.86], [6.17, 9.51, 9.03], [5.31, 1.48, 9.4], [3.02, 1.75, 9.47], [2.29, 5.67, 10.15], [0.01, 5.9, 10.17], [5.7, 8.1, 10.59], [3.15, 8.06, 10.61], [0.06, 2.35, 11.62], [2.58, 2.3, 11.63], [3.13, 4.49, 11.93], [5.4, 4.72, 12.0], [0.01, 8.82, 12.68], [2.28, 8.92, 12.89], [3.1, 0.94, 13.2], [5.23, 0.81, 13.35], [2.11, 5.47, 13.72], [6.22, 5.34, 13.87], [5.4, 7.29, 14.18], [3.13, 7.4, 14.4], [2.28, 1.57, 15.08], [0.01, 1.8, 15.14], [5.7, 4.0, 15.46], [3.17, 3.95, 15.51], [0.04, 8.12, 16.46], [2.58, 8.07, 16.51], [3.13, 0.34, 16.83], [5.4, 0.57, 16.9], [0.01, 4.67, 17.58], [2.28, 4.77, 17.79], [3.1, 6.73, 18.1], [5.23, 6.6, 18.25], [2.11, 1.32, 18.62], [6.22, 1.19, 18.77], [5.4, 3.14, 19.08], [3.13, 3.25, 19.29], [2.28, 7.35, 19.97], [0.01, 7.58, 20.04], [5.7, 9.78, 20.36], [3.17, 9.74, 20.41], [0.04, 3.97, 21.36], [2.58, 3.92, 21.41], [3.13, 6.12, 21.73], [5.4, 6.35, 21.79], [0.01, 0.52, 22.47], [2.28, 0.63, 22.69], [3.1, 2.58, 23.0], [5.23, 2.45, 23.15], [2.11, 7.11, 23.52], [6.22, 6.98, 23.67], [5.4, 8.93, 23.98], [3.13, 9.03, 24.19], [2.28, 3.2, 24.87], [0.01, 3.43, 24.94], [5.72, 5.65, 25.28], [3.17, 5.7, 25.48], [0.29, -0.0, 26.1], [2.65, 9.58, 26.25], [3.05, 1.81, 26.53], [5.33, 2.07, 26.7], [0.02, 6.43, 27.46], [2.24, 6.22, 27.81], [3.29, 7.72, 29.0], [5.07, 8.27, 27.99], [2.04, 2.68, 28.37], [6.18, 2.8, 28.58], [5.3, 4.68, 28.49], [3.1, 4.49, 29.04], [1.99, 9.37, 29.21], [0.26, 8.16, 29.65], [5.71, 1.65, 30.36], [2.57, 1.24, 30.78], [3.41, 2.32, 50.91], [3.51, 9.37, 50.92], [2.11, 0.88, 50.83], [0.82, 2.33, 50.75], [0.63, 9.47, 50.64], [2.07, 4.06, 49.51], [5.18, 1.4, 49.5], [0.59, 7.95, 49.43], [3.76, 8.17, 49.42], [0.53, 6.11, 48.6], [3.63, 9.62, 48.03], [6.14, 3.65, 47.8], [2.81, 2.15, 47.71], [5.12, 5.35, 47.81], [1.88, 0.42, 47.54], [4.05, 7.03, 47.77], [0.96, 8.58, 47.49], [3.43, 4.61, 47.01], [0.16, 1.16, 46.91], [5.02, 9.06, 45.91], [1.92, 6.53, 46.06], [3.47, 2.9, 45.99], [0.31, 2.91, 45.99], [3.55, 1.16, 45.0], [0.42, 4.62, 44.99], [2.8, 8.61, 44.38], [5.93, 7.12, 44.38], [1.84, 0.41, 44.3], [4.97, 5.38, 44.29], [0.89, 2.15, 44.21], [4.01, 3.64, 44.21], [0.14, 9.59, 43.6], [3.27, 6.14, 43.59], [1.85, 4.13, 42.62], [4.97, 1.65, 42.62], [0.29, 7.86, 42.62], [3.4, 7.86, 42.62], [0.42, 6.13, 41.65], [3.55, 9.59, 41.64], [5.93, 3.64, 41.03], [2.8, 2.15, 41.02], [4.97, 5.38, 40.94], [1.84, 0.41, 40.94], [4.01, 7.12, 40.86], [0.89, 8.6, 40.86], [3.27, 4.62, 40.24], [0.14, 1.17, 40.24], [4.97, 9.1, 39.27], [1.84, 6.62, 39.27], [3.41, 2.89, 39.27], [0.28, 2.9, 39.26], [3.55, 1.16, 38.3], [0.42, 4.62, 38.29], [2.8, 8.61, 37.67], [5.93, 7.12, 37.67], [1.84, 0.41, 37.59], [4.97, 5.38, 37.59], [0.89, 2.15, 37.51], [4.01, 3.64, 37.51], [0.14, 9.59, 36.89], [3.27, 6.14, 36.89], [1.81, 4.08, 35.98], [4.91, 1.65, 35.88], [0.27, 7.86, 35.91], [3.36, 7.86, 35.91], [0.46, 6.11, 34.98], [3.4, 9.58, 34.89], [5.99, 3.62, 34.29], [2.69, 2.07, 34.2], [4.99, 5.36, 34.32], [1.7, 0.37, 34.13], [4.02, 7.1, 34.19], [0.75, 8.56, 34.09], [3.25, 4.6, 33.86], [6.19, 1.06, 33.43], [4.78, 9.05, 32.6], [1.78, 6.38, 32.63], [3.03, 3.08, 32.5], [6.07, 2.81, 32.43], [0.04, 4.6, 31.63], [6.11, 7.3, 31.24], [4.81, 5.79, 31.13], [3.31, 4.41, 30.99], [3.46, 7.22, 30.54]], "largest_force_eV_per_A": 0.014}, "notes_on_the_results": {"warnings": ["The slab of BaAu₂O₄ carries a field, by which its levels are put 0.24 eV lower at the interface than in its middle. The values are less sure for that.", "Alone, the slab of BaAu₂O₄ has states deep in its gap, as a face that isn't fully reconstructed does. Its bare levels, the dipole and the work may therefore be far from a real surface's, and so may the line-up where the crystals hardly bond.", "The joined cell has next to no gap in r²SCAN, so the offsets depend on how the states there are filled.", "The joined cell has rearranged, moving an atom of Si in Cu₂HgSiS₄ by 1.3 Å, and another search could end elsewhere.", "The crystals have begun to react or mix, and the values include that. These atoms have lost at least half of their shortest bonds to their own crystal, and are bonded to the other: 1 S of Cu₂HgSiS₄ (from Cu to Au).", "Alone, the slab of BaAu₂O₄ has rearranged, moving an atom of O by 1.4 Å, much as in the joined cell. Its bare levels are that slab's, and the work is measured against it."]}, "run_times": ["structure search with the learned potential PET-MAD and D3 (164 atoms): 732 s on 16 vCPUs (AMD EPYC).", "r²SCAN+rVV10 potentials and edges of a bulk crystal in our DFT code, 2 runs (14 to 16 atoms): 7 to 8 s each on 16 vCPUs (AMD EPYC).", "HSE06 band edges of a bulk crystal in our DFT code, 2 runs (14 to 16 atoms): 9 to 18 s each on 16 vCPUs (AMD EPYC, Intel Xeon).", "r²SCAN+rVV10 relaxation of a slab in our DFT code, 7 runs (80 to 164 atoms): 125 to 903 s each on 16 vCPUs (AMD EPYC).", "r²SCAN+rVV10 single point of a slab in our DFT code, 7 runs (80 to 164 atoms): 36 to 319 s each on 16 vCPUs (AMD EPYC, Intel Xeon)."]}